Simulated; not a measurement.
{"formula": "YBi2O4At", "space_group": "P4/mmm", "property": "Bader charges", "method": {"name": "r²SCAN, with Bader's analysis of the density", "program": "our DFT code", "known_error": "In our tests on over 100 crystals, our DFT code's and VASP's mean charges of an element differed by 0.01 e in the median, and by about 0.3 e at most, in perchlorates, where our DFT code's match a calculation with all the electrons."}, "notes": ["A Bader charge is not an oxidation state: in a salt it's usually smaller, and in an alloy it also counts how the atoms share the space.", "Our own script averages the atoms' charges, and gives any maximum of the density on a bond between two like atoms of a non-metal or metalloid to those atoms.", "The values leave out spin–orbit coupling.", "The remaining notes are on the crystal's structure and ground state.", "Nearly all the compounds of At from which the hull is built are copies of like elements' compounds, so a missing competing phase is likelier than usual.", "Spin–orbit coupling, left out unless a result names it, is strong in At. In our r²SCAN tests it raised four astatides' formation energies by 0.2 eV per At atom, lowered KAtF₄'s by as much, and narrowed the astatides' gaps by up to 0.9 eV.", "The ground state's two gaps alone don't show whether spin–orbit coupling has inverted the bands.", "With spin–orbit coupling a gap in r²SCAN is usually too narrow, unless the bands are inverted, so it needn't be nearer the real one than the gap without."], "values": {"mean_charges_e": {"Y": 2.29, "Bi": 1.79, "O": -1.32, "At": -0.58}, "mean_basin_volumes_Å3": {"Y": 12.2, "Bi": 20.7, "O": 13.8, "At": 42.7}}, "structure": {"cell": {"a": 3.924, "c": 9.844}, "sites": [["Y", "1a", 0, 0, 0], ["Bi", "2h", 0.5, 0.5, 0.2496], ["O", "4i", 0, 0.5, 0.1392], ["At", "1b", 0, 0, 0.5]], "relaxed_in": "r²SCAN", "starting_structure": "a guess, made by putting other elements into another crystal's structure, with its cell estimated from like compounds, by learned potentials and a fit to DFT's volumes"}, "ground_state": {"method": "r²SCAN", "program": "our DFT code", "energy_above_hull_meV_per_atom": 0, "magnetic_order": "none"}, "notes_on_the_results": {"notes": ["The remaining notes are on the crystal's structure and ground state.", "At its size, the gap in r²SCAN is typically 20 to 40% too narrow, by our tests, and can be under half the real one."]}, "run_times": {"this_property": ["Our DFT code, r²SCAN single point with Bader charges (8 atoms, 256 k-points): 20 s on 4 vCPUs (Intel Xeon)."]}}